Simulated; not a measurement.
{"subject": "Segregation of N to the Σ9 (221)[1-10] symmetric tilt boundary of Cu (fcc)", "series": ["Guests at the Σ9 (221)[1-10] symmetric tilt boundary of Cu (fcc), in which the guest changes", "N at the grain boundaries of Cu (fcc), in which the boundary changes", "N at the Σ9 (221)[1-10] symmetric tilt boundary of fcc metals, in which the host changes"], "method": "Plane-wave PAW r²SCAN, at a cutoff of 510 eV, with no spin–orbit coupling, zero-point energy or entropy. The periodic cell has 160 sites and one guest for every 0.77 nm² of the boundary, 9.1 Å from its images. Its size is fixed, and its second boundary, whose atoms are held, is 12.2 Å away. The learned potential PET-MAD proposed forms at the boundary from 56 starts. r²SCAN relaxed 7 of those forms, mostly the likeliest to be lowest. The perfect crystal, in a cell of 108 sites, was searched likewise. The starts had the guest both on sites and in holes, and an atom that it replaces goes to the perfect crystal. A guest beside a vacancy wasn't tried, and a large one may lie lower there. Relaxations ran to 0.015 eV/Å, looser than the program's default, on 5 k-points with a Gaussian smearing of 0.25 eV. Each energy is a single point on 31 k-points, at a smearing of 0.15 eV, with a search for lower electronic states, extrapolated to no smearing. In those the program solves a few k-points and interpolates to the rest, which isn't its default, and the search's trials take a coarser mesh. The other cells' meshes are about as dense. The other methods are such single points on r²SCAN's lowest structures, scaled to their own volume of Cu: PBEsol (480 eV, lengths × 0.9964) and RPBE (480 eV, lengths × 1.0269). Neighbours are an element's atoms up to 1.25 times as far as its nearest. A segregation energy is a form's energy less that of the guest's lowest form in the perfect crystal, so a negative one means that the boundary binds it. Whether the guest would dissolve or precipitate isn't tested.", "known_errors": "In our tests on 14 cases in metals, twice the area moved the lowest segregation energy by 0.04 eV on average (6% of the mean size, and at most 0.20 eV), and the change in the work of separation by 0.05 eV on average (5% of the mean size, and at most 0.39 eV). Harder searches on other potentials found a form over 0.05 eV lower, in the bulk or at the boundary, in none of 40 random cases, and on the faces in 1 of 40.", "lab_check": "This sort missed its lab check, of segregation energies in metals. Differences between guests' enthalpies in one metal were off by 0.43 eV, or 139% of their measured size. The median of three of our higher-energy boundaries stood for a polycrystal. Ours is the lowest site's energy at 0 K, while a measurement is made hot, and averages over many sites.", "clean_boundary": {"method": "r²SCAN", "crystal": "fcc", "sigma": 9, "disorientation_deg": 38.94, "energy_J_m2": 0.876, "excess_volume_A": 0.25, "work_of_separation_J_m2": 2.66, "roomiest_hole_radius_A": 1.96, "roomiest_hole_radius_in_the_bulk_A": 1.79, "repeat_in_coincidence_cells": 1, "found_by": "A search of 1,177 trials on interatomic potentials, ranked by the learned PET-MAD, varied the grains' slide, the boundary's number of atoms and its repeat, at the crystal's composition. r²SCAN relaxed the lowest candidates, and this is the lowest of those that ended soundly, or the simplest that ties with it."}, "in_the_perfect_crystal": [{"form": "interstitial", "r²SCAN": {"nearest_site_of_the_clean_cell_A": 1.79, "guest_to_neighbours_A": {"Cu": [1.91, 1.91, 1.91, 1.91, 1.91, 1.91]}, "guest_Voronoi_volume_A3": 7.0, "largest_move_of_the_host_A": 0.13, "guest_Bader_charge_e": -1.26}}, {"form": "off its site, with one Cu site left empty 1.6 Å away", "r²SCAN": {"site_without_the_guest": {"neighbours": "12 Cu at a mean 2.53 Å", "Voronoi_volume_A3": 11.4}, "guest_off_that_site_A": 1.63, "guest_to_neighbours_A": {"Cu": [1.88, 1.89, 1.89, 1.89, 1.98]}, "guest_Voronoi_volume_A3": 9.6, "largest_move_of_the_host_A": 0.1, "guest_Bader_charge_e": -1.16, "above_the_lowest_eV": 0.8}}], "at_the_boundary": [{"form": "interstitial, 0.5 Å from the plane", "such_places_per_nm2": 10.43, "r²SCAN": {"nearest_site_of_the_clean_cell_A": 1.91, "guest_to_neighbours_A": {"Cu": [1.98, 2.01, 2.03, 2.04, 2.05, 2.05]}, "guest_Voronoi_volume_A3": 8.3, "largest_move_of_the_host_A": 0.11, "guest_Bader_charge_e": -1.2, "segregation_energy_eV": -0.58}}, {"form": "interstitial, 0.8 Å from the plane", "such_places_per_nm2": 10.43, "r²SCAN": {"nearest_site_of_the_clean_cell_A": 1.77, "guest_to_neighbours_A": {"Cu": [1.9, 1.91, 1.93, 1.95, 1.96]}, "guest_Voronoi_volume_A3": 9.0, "largest_move_of_the_host_A": 0.14, "guest_Bader_charge_e": -1.14, "segregation_energy_eV": -0.36}}, {"form": "interstitial, 2.7 Å from the plane", "such_places_per_nm2": 10.43, "r²SCAN": {"nearest_site_of_the_clean_cell_A": 1.68, "guest_to_neighbours_A": {"Cu": [1.89, 1.91, 1.91, 1.93, 1.94, 1.95]}, "guest_Voronoi_volume_A3": 7.1, "largest_move_of_the_host_A": 0.21, "guest_Bader_charge_e": -1.26, "segregation_energy_eV": -0.21}}, {"form": "in place of Cu, on the plane", "such_places_per_nm2": 10.43, "r²SCAN": {"site_without_the_guest": {"neighbours": "10 Cu at a mean 2.47 Å", "Voronoi_volume_A3": 11.7}, "guest_off_that_site_A": 0.9, "guest_to_neighbours_A": {"Cu": [1.95, 1.96, 1.98, 2.0, 2.01]}, "guest_Voronoi_volume_A3": 9.1, "largest_move_of_the_host_A": 1.13, "guest_Bader_charge_e": -1.16, "segregation_energy_eV": -0.14}}, {"form": "interstitial, 2.0 Å from the plane", "such_places_per_nm2": 10.43, "r²SCAN": {"nearest_site_of_the_clean_cell_A": 1.65, "guest_to_neighbours_A": {"Cu": [1.93, 1.93, 1.94, 1.95, 1.95, 1.97]}, "guest_Voronoi_volume_A3": 7.4, "largest_move_of_the_host_A": 0.31, "guest_Bader_charge_e": -1.23, "segregation_energy_eV": -0.12}}, {"form": "interstitial, 1.6 Å from the plane", "such_places_per_nm2": 10.43, "r²SCAN": {"nearest_site_of_the_clean_cell_A": 1.68, "guest_to_neighbours_A": {"Cu": [1.88, 1.88, 1.9, 1.91, 1.93, 1.93]}, "guest_Voronoi_volume_A3": 6.9, "largest_move_of_the_host_A": 0.21, "guest_Bader_charge_e": -1.26, "segregation_energy_eV": -0.11}}], "lowest_form": {"segregation_energy_eV": {"r²SCAN": -0.58, "PBEsol": -0.61, "RPBE": -0.39}, "agreement": "The methods agree on the sign. In r²SCAN, PBEsol and RPBE the boundary binds the guest. They span 0.22 eV, or 36% of the largest."}, "cohesion": {"method": "The cell is parted at the weakest cut that was found for the clean boundary (others may be as weak) by 13 Å of vacuum, with a dipole correction, and relaxed. The change in the work of separation is the guest's energy on the faces less that in its lowest form at the boundary (Rice and Wang's measure), so a positive one strengthens it and a negative one embrittles it. This is ideal brittle parting, with no plasticity, and it matters only as far as the guest gathers there. r²SCAN relaxed 3 of the potential's forms on the faces.", "lab_check": "This sort passed its lab check, of the sign of a guest's effect on cohesion in metals. Most of those measurements are loose, and the size of the change is unchecked.", "with_the_guest_in_its_lowest_form_on_or_just_under_either_face": {"form": "added, in the outermost plane of a face", "r²SCAN": {"guest_to_neighbours_A": {"Cu": [1.92, 1.99, 1.99, 2.03, 2.04]}, "largest_move_of_the_host_A": 0.36, "guest_Bader_charge_e": -1.17, "change_in_work_function_eV": 0.11, "segregation_energy_eV": -0.95}, "change_in_work_of_separation_eV_per_guest": {"r²SCAN": -0.37, "PBEsol": -0.36, "RPBE": -0.39}, "at_this_coverage": {"r²SCAN": {"J_m2": -0.08, "percent_of_the_clean_work": -2.9}}, "agreement": "The methods agree on the sign. In r²SCAN, PBEsol and RPBE it lowers the work of separation of the boundary. They span 0.03 eV, or 8% of the largest."}, "with_the_guest_left_where_that_cut_finds_it": "the same form"}, "structure": {"about": "The lowest form at the boundary, relaxed in r²SCAN, in Å, from the guest outwards. The boundary is normal to z.", "cell": [[5.057, 7.585, 0.0], [-5.057, 7.585, 0.0], [0.0, 0.0, 24.346]], "atoms": "N 0.00 0.00 0.00; Cu -0.01 -0.94 1.74; Cu 0.00 1.68 -1.10; Cu 1.30 1.15 1.05; Cu -1.31 1.16 1.05; Cu -1.27 -0.45 -1.54; Cu 1.27 -0.45 -1.54; Cu 1.28 -2.26 0.03; Cu -1.30 -2.27 0.03; Cu 2.57 1.62 -1.08; Cu -2.57 1.62 -1.08; Cu 2.55 -0.93 1.75; Cu -2.56 -0.93 1.75; Cu 0.00 -2.65 -2.08; Cu 0.00 3.35 0.58; Cu -0.01 0.79 -3.39; Cu 1.26 0.33 3.50; Cu -1.28 0.33 3.50; Cu -0.01 2.42 2.90; Cu 1.25 -3.03 2.37; Cu -1.27 -3.03 2.37; Cu 3.80 1.14 1.05; Cu -3.81 1.14 1.06; Cu -3.80 -0.47 -1.56; Cu 3.80 -0.47 -1.56; Cu 2.52 -2.62 -2.08; Cu -2.53 -2.62 -2.08; Cu 2.52 3.31 0.57; Cu 1.27 2.91 -2.76; Cu -2.53 3.32 0.57; Cu -1.28 2.91 -2.76; Cu 2.52 0.78 -3.37; Cu -2.53 0.77 -3.37; Cu 1.26 -1.35 -3.89; Cu -1.27 -1.35 -3.89; Cu 0.00 -4.27 0.56; Cu -0.01 -1.76 4.12; Cu 2.51 2.41 2.88; Cu -2.53 2.41 2.88; Cu 2.51 -1.77 4.13; Cu -2.54 -1.76 4.13; Cu 3.78 0.33 3.49; Cu -3.80 0.33 3.49; Cu 1.26 4.56 2.37; Cu -1.27 4.56 2.37; Cu 0.00 4.94 -2.06; Cu -0.01 1.59 5.28; Cu 1.26 5.37 0.03; Cu -1.27 5.37 0.03; Cu 1.26 -4.68 -2.76; Cu -1.26 -4.68 -2.76; Cu 3.79 -1.36 -3.90; Cu -3.80 -1.36 -3.90; Cu -0.01 -3.43 -4.52; Cu 1.26 2.05 -5.14; Cu -1.28 2.05 -5.14; Cu -0.01 -0.08 -5.71; Cu -0.01 -5.17 2.90; Cu 1.25 -0.50 5.91; Cu 2.52 1.59 5.28; Cu -1.28 -0.50 5.91; Cu -2.54 1.59 5.28; Cu 0.00 -6.00 -1.06; Cu 1.25 3.70 4.70; Cu -1.28 3.70 4.70; Cu -0.01 4.15 -4.52; Cu 2.52 -3.44 -4.52; Cu -2.53 -3.44 -4.52; Cu 1.25 -3.89 4.69; Cu -1.28 -3.89 4.69; Cu 2.52 -0.08 -5.71; Cu -2.54 -0.08 -5.70; Cu 1.25 -2.18 -6.29; Cu -1.28 -2.18 -6.29; Cu -0.01 6.67 1.72; Cu -0.02 -2.61 6.47; Cu 3.78 -0.50 5.90; Cu -3.81 -0.50 5.90; Cu -0.01 5.82 4.13; Cu 2.51 -2.60 6.49; Cu -2.54 -2.60 6.49; Cu -0.01 -6.81 -3.38; Cu 1.25 -5.54 -5.14; Cu -1.28 -5.54 -5.14; Cu -0.01 3.31 -6.91; Cu 1.25 1.20 -7.49; Cu -1.28 1.20 -7.49; Cu 1.25 2.86 7.05; Cu -1.28 2.86 7.05; Cu -0.02 0.77 7.69; Cu -0.01 -6.00 5.28; Cu 2.51 3.31 -6.92; Cu -2.54 3.31 -6.92; Cu -0.02 -0.93 -8.07; Cu 2.51 0.76 7.69; Cu -0.01 -4.28 -6.92; Cu -2.55 0.77 7.69; Cu -0.02 4.98 6.49; Cu 1.25 5.40 -6.29; Cu -1.28 5.40 -6.29; Cu 3.78 1.20 -7.49; Cu 1.24 -1.33 8.29; Cu -1.28 -1.32 8.29; Cu -3.81 1.20 -7.49; Cu 2.51 -0.93 -8.07; Cu -2.54 -0.93 -8.07; Cu 1.25 -4.73 7.05; Cu -1.28 -4.73 7.05; Cu 3.77 -1.33 8.29; Cu -3.81 -1.33 8.29; Cu 1.24 -3.02 -8.70; Cu -1.28 -3.02 -8.70; Cu -0.01 7.50 -5.70; Cu -0.02 -3.46 8.81; Cu -0.02 2.47 -9.29; Cu -0.02 4.12 8.81; Cu 1.24 2.01 9.46; Cu -1.29 2.01 9.45; Cu 2.51 -3.46 8.81; Cu -2.55 -3.46 8.81; Cu 1.25 4.57 -8.70; Cu -1.28 4.57 -8.70; Cu 1.24 0.34 -9.82; Cu -1.28 0.34 -9.82; Cu 2.51 2.47 -9.30; Cu -2.55 2.47 -9.30; Cu -0.03 -0.04 10.11; Cu -0.02 -6.82 7.68; Cu 2.50 -0.04 10.11; Cu -2.55 -0.04 10.11; Cu -0.02 6.66 -8.07; Cu 3.77 0.34 -9.82; Cu -3.81 0.34 -9.82; Cu -0.02 -5.11 -9.30; Cu -0.02 -1.78 -10.47; Cu 2.51 -1.78 -10.47; Cu 1.24 -2.21 10.62; Cu -2.55 -1.78 -10.47; Cu -1.29 -2.21 10.62; Cu 1.24 -5.57 9.45; Cu -1.29 -5.57 9.45; Cu -0.03 3.32 11.12; Cu -0.03 1.58 -11.63; Cu 1.24 3.75 -11.12; Cu -1.29 3.75 -11.12; Cu 1.24 -3.83 -11.12; Cu -1.29 -3.83 -11.12; Cu 2.50 3.32 11.12; Cu -2.55 3.32 11.12; Cu -0.03 -4.26 11.12; Cu 1.24 5.37 10.62; Cu -1.29 5.37 10.62; Cu -0.02 5.81 -10.47; Cu 2.50 1.58 -11.63; Cu -2.55 1.58 -11.63; Cu 1.24 -0.47 -12.13; Cu -1.29 -0.47 -12.13; Cu -0.03 7.54 10.11; Cu 3.77 -0.47 -12.13; Cu -3.82 -0.47 -12.13; Cu -0.03 -6.01 -11.63"}, "run_times": ["relaxations with the learned potential PET-MAD, which propose the guest's sites, 3 runs (108 to 160 atoms): 190 to 617 s each on 16 vCPUs (AMD EPYC).", "r²SCAN relaxation, 3 runs (108 to 109 atoms): 95 to 154 s each on 8 vCPUs (AMD EPYC).", "r²SCAN single point, with a search for lower electronic states, in the DFT code, 6 runs (108 to 161 atoms): 36 to 105 s each on one H200.", "r²SCAN single point, with a search for lower electronic states, in the DFT code, 2 runs (108 to 109 atoms): 411 to 414 s each on 16 vCPUs (AMD EPYC).", "PBEsol stresses of the perfect crystal, for its lattice, in the DFT code (1 atoms): 4 s on 16 vCPUs (AMD EPYC).", "PBEsol single point, with a search for lower electronic states, in the DFT code, 3 runs (108 to 161 atoms): 22 to 39 s each on one H200.", "RPBE stresses of the perfect crystal, for its lattice, in the DFT code (1 atoms): 5 s on 16 vCPUs (AMD EPYC).", "RPBE single point, with a search for lower electronic states, in the DFT code, 4 runs (109 to 161 atoms): 30 to 42 s each on one H200.", "RPBE single point, with a search for lower electronic states, in the DFT code, 2 runs (108 to 161 atoms): 30 to 44 s each on one H100.", "r²SCAN relaxation (160 atoms): 113 s on 16 vCPUs (AMD EPYC).", "r²SCAN relaxation, 9 runs (160 to 161 atoms): 12 to 20 s each on one H100.", "r²SCAN relaxation, 6 runs (160 to 161 atoms): 12 to 20 s each on one H200.", "r²SCAN single point, with a search for lower electronic states, in the DFT code, 5 runs (161 atoms): 60 to 86 s each on one H100.", "PBEsol single point, with a search for lower electronic states, in the DFT code, 3 runs (160 to 161 atoms): 29 to 44 s each on one H100."]}